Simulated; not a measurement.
{"series": "Diffusion of Au along grain boundaries of Mo (bcc)", "what_changes": "the boundary", "about": "These values are gathered from the members' own records, and the series may have further members that aren't given here. A pair of members is compared in the methods that have both. The methods disagree on it if two put it in opposite orders, each by more than any stated margin, and it's otherwise too close to tell if one is within that margin. Signs are counted likewise. A percentage is null where the mean size is within the margin. Agreement between methods doesn't show that they're right.", "quantities": [{"quantity": "activation energy in the easiest direction, in eV", "methods_and_checks": ["r²SCAN forms and saddles in the DFT code, from a learned potential's search, with the other methods as single points on those structures, scaled to their own lattices. They're at 0 K, with one defect in a small periodic cell. Each activation energy counts from the lowest state in its own cell, so a boundary that binds the mover can have a higher one than the crystal and still carry more. H, B, C, N and O were made to travel only as interstitials. This sort missed its lab check, of activation energies in metals. Differences between guests in one metal were off by 0.41 eV, or 148% of their measured size. Differences between metals' self-diffusion were off by 0.50 eV, or 54% of their measured size. Most guests' measurements are of the triple product, which includes segregation, and were compared with the route's top over the guest in the perfect crystal. The median of three of our higher-energy boundaries stood for a polycrystal. Each was taken in its easiest direction, though a real polycrystal needs the harder ones too."], "members": [{"member": "Σ3 (112)[1-10] symmetric tilt boundary", "r²SCAN": 3.72, "PBEsol": 3.64, "RPBE": 3.34}, {"member": "Σ5 (310)[001] symmetric tilt boundary", "r²SCAN": 2.54, "PBEsol": 2.36, "RPBE": 2.28}, {"member": "Σ3 (111)[1-10] symmetric tilt boundary", "r²SCAN": 2.31, "PBEsol": 2.16, "RPBE": 2.08}, {"member": "Σ9 (114)[1-10] symmetric tilt boundary", "r²SCAN": 2.24, "PBEsol": 2.18, "RPBE": 2.12}, {"member": "Σ5 (210)[001] symmetric tilt boundary", "note": "For Au in place of Mo, with one Mo vacancy, at the boundary: in this narrow cell it can travel through its periodic image, by a closed row of displaced atoms or by leaving a part of itself behind, which is no lone defect's route. Such forms, and the hops whose proposed paths do so, were set aside. For Au as an interstitial, or on a site beside an interstitial Mo atom, at the boundary: in this narrow cell it can travel through its periodic image, by a closed row of displaced atoms or by leaving a part of itself behind, which is no lone defect's route. Such forms, and the hops whose proposed paths do so, were set aside. ", "r²SCAN": 2.6, "PBEsol": 2.65, "RPBE": 2.47}], "agreement": {"margin": 0.05, "all methods": {"on_each_member's_sign": {"agree": 5, "disagree": 0}, "on_each_pair's_order": {"agree": 9, "disagree": 0, "too_close_to_tell": 1}}, "PBEsol against r²SCAN": {"on_each_member's_sign": {"agree": 5, "disagree": 0}, "on_each_pair's_order": {"agree": 9, "disagree": 0, "too_close_to_tell": 1}, "mean_difference": -0.084, "mean_absolute_difference_as_percent_of_the_mean_size": 3.9, "mean_absolute_difference_in_changes_between_members_as_percent_of_their_mean_size": 16.9}, "RPBE against r²SCAN": {"on_each_member's_sign": {"agree": 5, "disagree": 0}, "on_each_pair's_order": {"agree": 9, "disagree": 0, "too_close_to_tell": 1}, "mean_difference": -0.224, "mean_absolute_difference_as_percent_of_the_mean_size": 8.4, "mean_absolute_difference_in_changes_between_members_as_percent_of_their_mean_size": 20.0}}}, {"quantity": "segregation energy of the lowest state, in eV (negative where it's bound)", "methods_and_checks": ["r²SCAN forms and saddles in the DFT code, from a learned potential's search, with the other methods as single points on those structures, scaled to their own lattices. They're at 0 K, with one defect in a small periodic cell. Each activation energy counts from the lowest state in its own cell, so a boundary that binds the mover can have a higher one than the crystal and still carry more. H, B, C, N and O were made to travel only as interstitials. This sort missed its lab check, of activation energies in metals. Differences between guests in one metal were off by 0.41 eV, or 148% of their measured size. Differences between metals' self-diffusion were off by 0.50 eV, or 54% of their measured size. Most guests' measurements are of the triple product, which includes segregation, and were compared with the route's top over the guest in the perfect crystal. The median of three of our higher-energy boundaries stood for a polycrystal. Each was taken in its easiest direction, though a real polycrystal needs the harder ones too."], "members": [{"member": "Σ3 (112)[1-10] symmetric tilt boundary", "r²SCAN": -0.54, "PBEsol": -0.52, "RPBE": -0.5}, {"member": "Σ5 (310)[001] symmetric tilt boundary", "r²SCAN": -0.91, "PBEsol": -0.87, "RPBE": -0.87}, {"member": "Σ3 (111)[1-10] symmetric tilt boundary", "r²SCAN": -1.55, "PBEsol": -1.4, "RPBE": -1.41}, {"member": "Σ9 (114)[1-10] symmetric tilt boundary", "r²SCAN": -1.33, "PBEsol": -1.27, "RPBE": -1.31}, {"member": "Σ5 (210)[001] symmetric tilt boundary", "note": "For Au in place of Mo, with one Mo vacancy, at the boundary: in this narrow cell it can travel through its periodic image, by a closed row of displaced atoms or by leaving a part of itself behind, which is no lone defect's route. Such forms, and the hops whose proposed paths do so, were set aside. For Au as an interstitial, or on a site beside an interstitial Mo atom, at the boundary: in this narrow cell it can travel through its periodic image, by a closed row of displaced atoms or by leaving a part of itself behind, which is no lone defect's route. Such forms, and the hops whose proposed paths do so, were set aside. ", "r²SCAN": -1.36, "PBEsol": -1.28, "RPBE": -1.29}], "agreement": {"margin": 0.05, "all methods": {"on_each_member's_sign": {"agree": 5, "disagree": 0}, "on_each_pair's_order": {"agree": 9, "disagree": 0, "too_close_to_tell": 1}}, "PBEsol against r²SCAN": {"on_each_member's_sign": {"agree": 5, "disagree": 0}, "on_each_pair's_order": {"agree": 9, "disagree": 0, "too_close_to_tell": 1}, "mean_difference": 0.07, "mean_absolute_difference_as_percent_of_the_mean_size": 6.2, "mean_absolute_difference_in_changes_between_members_as_percent_of_their_mean_size": 12.1}, "RPBE against r²SCAN": {"on_each_member's_sign": {"agree": 5, "disagree": 0}, "on_each_pair's_order": {"agree": 9, "disagree": 0, "too_close_to_tell": 1}, "mean_difference": 0.062, "mean_absolute_difference_as_percent_of_the_mean_size": 5.4, "mean_absolute_difference_in_changes_between_members_as_percent_of_their_mean_size": 10.9}}}, {"quantity": "activation energy in the easiest direction less the perfect crystal's, in eV", "methods_and_checks": ["r²SCAN forms and saddles in the DFT code, from a learned potential's search, with the other methods as single points on those structures, scaled to their own lattices. They're at 0 K, with one defect in a small periodic cell. Each activation energy counts from the lowest state in its own cell, so a boundary that binds the mover can have a higher one than the crystal and still carry more. H, B, C, N and O were made to travel only as interstitials. This sort missed its lab check, of activation energies in metals. Differences between guests in one metal were off by 0.41 eV, or 148% of their measured size. Differences between metals' self-diffusion were off by 0.50 eV, or 54% of their measured size. Most guests' measurements are of the triple product, which includes segregation, and were compared with the route's top over the guest in the perfect crystal. The median of three of our higher-energy boundaries stood for a polycrystal. Each was taken in its easiest direction, though a real polycrystal needs the harder ones too."], "members": [{"member": "Σ3 (112)[1-10] symmetric tilt boundary", "r²SCAN": -0.1, "PBEsol": -0.01, "RPBE": -0.06}, {"member": "Σ5 (310)[001] symmetric tilt boundary", "r²SCAN": -1.28, "PBEsol": -1.29, "RPBE": -1.12}, {"member": "Σ3 (111)[1-10] symmetric tilt boundary", "r²SCAN": -1.51, "PBEsol": -1.49, "RPBE": -1.33}, {"member": "Σ9 (114)[1-10] symmetric tilt boundary", "r²SCAN": -1.58, "PBEsol": -1.47, "RPBE": -1.28}, {"member": "Σ5 (210)[001] symmetric tilt boundary", "note": "For Au in place of Mo, with one Mo vacancy, at the boundary: in this narrow cell it can travel through its periodic image, by a closed row of displaced atoms or by leaving a part of itself behind, which is no lone defect's route. Such forms, and the hops whose proposed paths do so, were set aside. For Au as an interstitial, or on a site beside an interstitial Mo atom, at the boundary: in this narrow cell it can travel through its periodic image, by a closed row of displaced atoms or by leaving a part of itself behind, which is no lone defect's route. Such forms, and the hops whose proposed paths do so, were set aside. ", "r²SCAN": -1.22, "PBEsol": -1.0, "RPBE": -0.93}], "agreement": {"margin": 0.05, "all methods": {"on_each_member's_sign": {"agree": 4, "disagree": 0, "too_close_to_tell": 1}, "on_each_pair's_order": {"agree": 9, "disagree": 0, "too_close_to_tell": 1}}, "PBEsol against r²SCAN": {"on_each_member's_sign": {"agree": 4, "disagree": 0, "too_close_to_tell": 1}, "on_each_pair's_order": {"agree": 9, "disagree": 0, "too_close_to_tell": 1}, "mean_difference": 0.086, "mean_absolute_difference_as_percent_of_the_mean_size": 7.9, "mean_absolute_difference_in_changes_between_members_as_percent_of_their_mean_size": 16.9}, "RPBE against r²SCAN": {"on_each_member's_sign": {"agree": 5, "disagree": 0}, "on_each_pair's_order": {"agree": 9, "disagree": 0, "too_close_to_tell": 1}, "mean_difference": 0.194, "mean_absolute_difference_as_percent_of_the_mean_size": 17.0, "mean_absolute_difference_in_changes_between_members_as_percent_of_their_mean_size": 20.0}}}, {"quantity": "activation energy of that mover's dilute flux in the easiest direction less the perfect crystal's, in eV (with the segregation energy counted)", "methods_and_checks": ["r²SCAN forms and saddles in the DFT code, from a learned potential's search, with the other methods as single points on those structures, scaled to their own lattices. They're at 0 K, with one defect in a small periodic cell. Each activation energy counts from the lowest state in its own cell, so a boundary that binds the mover can have a higher one than the crystal and still carry more. H, B, C, N and O were made to travel only as interstitials. This sort missed its lab check, of activation energies in metals. Differences between guests in one metal were off by 0.41 eV, or 148% of their measured size. Differences between metals' self-diffusion were off by 0.50 eV, or 54% of their measured size. Most guests' measurements are of the triple product, which includes segregation, and were compared with the route's top over the guest in the perfect crystal. The median of three of our higher-energy boundaries stood for a polycrystal. Each was taken in its easiest direction, though a real polycrystal needs the harder ones too."], "members": [{"member": "Σ3 (112)[1-10] symmetric tilt boundary", "r²SCAN": -0.64, "PBEsol": -0.53, "RPBE": -0.55}, {"member": "Σ5 (310)[001] symmetric tilt boundary", "r²SCAN": -2.19, "PBEsol": -2.16, "RPBE": -1.98}, {"member": "Σ3 (111)[1-10] symmetric tilt boundary", "r²SCAN": -3.06, "PBEsol": -2.89, "RPBE": -2.74}, {"member": "Σ9 (114)[1-10] symmetric tilt boundary", "r²SCAN": -2.91, "PBEsol": -2.74, "RPBE": -2.59}, {"member": "Σ5 (210)[001] symmetric tilt boundary", "note": "For Au in place of Mo, with one Mo vacancy, at the boundary: in this narrow cell it can travel through its periodic image, by a closed row of displaced atoms or by leaving a part of itself behind, which is no lone defect's route. Such forms, and the hops whose proposed paths do so, were set aside. For Au as an interstitial, or on a site beside an interstitial Mo atom, at the boundary: in this narrow cell it can travel through its periodic image, by a closed row of displaced atoms or by leaving a part of itself behind, which is no lone defect's route. Such forms, and the hops whose proposed paths do so, were set aside. ", "r²SCAN": -2.58, "PBEsol": -2.28, "RPBE": -2.22}], "agreement": {"margin": 0.05, "all methods": {"on_each_member's_sign": {"agree": 5, "disagree": 0}, "on_each_pair's_order": {"agree": 10, "disagree": 0}}, "PBEsol against r²SCAN": {"on_each_member's_sign": {"agree": 5, "disagree": 0}, "on_each_pair's_order": {"agree": 10, "disagree": 0}, "mean_difference": 0.156, "mean_absolute_difference_as_percent_of_the_mean_size": 6.9, "mean_absolute_difference_in_changes_between_members_as_percent_of_their_mean_size": 10.8}, "RPBE against r²SCAN": {"on_each_member's_sign": {"agree": 5, "disagree": 0}, "on_each_pair's_order": {"agree": 10, "disagree": 0}, "mean_difference": 0.26, "mean_absolute_difference_as_percent_of_the_mean_size": 11.4, "mean_absolute_difference_in_changes_between_members_as_percent_of_their_mean_size": 11.7}}}]}